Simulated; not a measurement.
{"material": "R-3m Sb(0001) on P-3m1 Ge₂Sb₂Te₅(0001)", "family": "metals on semiconductors and insulators", "design": {"substrate": "Ge2Sb2Te5", "film": "Sb", "fit": 1}, "method": "One abrupt interface between two stoichiometric slabs in vacuum, at 0 K, with the film strained to the substrate. Indices are on the axes of each space group's standard setting. Each crystal was relaxed beforehand in r²SCAN+rVV10 in VASP. The learned potential PET-MAD ranked its faces and endings, and with D3 chose the arrangement, and but for magnetic metals and some other magnets set the film's thinning and inner displacements and each slab's far face, which DFT holds as they are. r²SCAN+rVV10 in our DFT code (PAW, 480 eV, dipole correction) relaxed up to 6 Å on each side of the interface, and the same atoms of each slab alone, for up to three pairs of endings. The values are those of the pair with the highest work of separation less the cost of its two cuts, which is the potential's less what the bare slabs gain in DFT. Band edges are those of the unstrained bulk crystals in HSE06, plus any spin–orbit shift from r²SCAN in VASP, lined up by the atoms' potentials in each slab's middle, and followed to the interface along any field there.", "check_against_measurements": {"summary": "The barriers were compared with published measurements on 249 pairs, whatever face was measured and with a pair's two barriers related by its measured gap, and were 0.45 eV off for electrons and 0.53 for holes (root mean square), with the largest misses on wide gaps. Their differences between two substrates under one metal beat predicting none, though for electrons only narrowly without the gaps of over 5 eV, but those between two metals on one substrate didn't: they were 0.44 eV off against 0.38, though 70% of those measured at 0.2 eV or more had the right sign. The works were compared with those of 62 pairs, mostly from liquid drops on ceramics or glass and then raised by 28% (the median by which the solid metals' calculated surface energies exceed their liquids' measured surface tensions), and were 0.76 J/m² too high on average, most of all on nitrides, SiC and diamond, and their differences were worse than predicting none (1.04 against 0.54 J/m²). The dipole is unchecked. Where two metals' barriers were calculated to differ by 0.65 eV or more, the measured difference was typically a third of that, so a ranking of metals is the calculation's, and may not hold in real contacts. The 25 electron barriers that were calculated at 0.6 eV or less, with 1.5 eV or more for holes, were 0.5 eV too low on average. About a fifth of the library was added after this comparison: most of its magnets, ordered alloys and semimetals, every crystal of over 24 atoms, and those with Pr, Nd or a noble gas. Eleven electron barriers with those metals, seven of them Cr's, were then 0.77 eV off, or 0.43 without Cr on BN, which was 2.2 eV too low. Three more were stopped unfinished.", "properties": {"electron barrier": {"bar": "missed, with an error in a change of substrate of 0.63 eV, against a bar of 0.40 and 1.31 for predicting no change", "least_change_taken_as_resolved": "0.65 eV"}, "hole barrier": {"bar": "missed, with an error in a change of substrate of 0.80 eV, against a bar of 0.40 and 1.71 for predicting no change", "least_change_taken_as_resolved": "0.8 eV"}}, "failed": {"a barrier's change between two metals on one substrate": "an error of 0.44 eV, against a bar of 0.40 and 0.38 for predicting no change", "work of separation": "an error in a change of 1.04 J/m², against a bar of 0.45 and 0.54 for predicting no change"}}, "known_limit": "Against measurements of liquid metals on crystals with a gap, this method's works of separation did worse than predicting no change. They are those of ideal, clean faces, and can be many times the measured ones, above all on diamond, SiC and nitrides.", "warnings": ["Spin–orbit coupling may close or invert Ge₂Sb₂Te₅'s gap, which these edges don't allow for, so they may be out by a few tenths of an eV.", "Ge₂Sb₂Te₅ is a small ordered cell, which stands for a crystal whose mixed atoms are usually disordered. Its gap and band edges may differ from a random one's by a few tenths of an eV.", "Nothing tests how far the two crystals would react in time, or whether this interface could be grown. Other faces, endings or oxygen contents can give very different values."], "caution": "Some of these results are doubtful; see the notes after them.", "substrate": {"formula": "Ge2Sb2Te5", "space_group": "P-3m1", "lattice_lengths_A": [4.243, 4.243, 17.33], "face": "(0001)", "cells_in_the_ending": 1, "outer_planes_before_relaxing": "Te, Sb at 1.7 Å", "on_the_relaxed_bare_face": "each element's outermost atom lies at a depth of 0.0 Å for Te, 1.7 Å for Sb and 5.4 Å for Ge", "hse06_gap_eV": 0.33, "r2scan_rvv10_gap_without_spin_orbit_coupling_eV": 0.37, "spin_orbit_coupling_included": true, "bare_ionisation_energy_eV": 4.68, "bare_electron_affinity_eV": 4.35}, "film": {"formula": "Sb", "space_group": "R-3m", "lattice_lengths_A": [4.33, 4.33, 11.337], "face": "(0001)", "cells_in_the_ending": 1, "outer_planes_before_relaxing": "Sb, Sb at 1.5 Å", "note": "The lattice lengths are the unstrained crystal's, and the bare levels the strained film's.", "bare_work_function_eV": 4.09}, "fit": "1 cell of Sb(0001) on 1 of Ge₂Sb₂Te₅(0001), with [11-20] along [11-20], in 15.6 Å² and 26 atoms; the film is strained by −2.0% and −2.0% in the plane and +2.6% along its normal", "values": {"electron_barrier_eV": -0.12, "hole_barrier_eV": 0.45, "work_of_separation_J_per_m2": 0.4, "shortest_distance_across_A": 3.57, "interface_dipole_eV": -0.14}, "standard_errors": {"electron_barrier_eV": 0.2, "hole_barrier_eV": 0.2, "interface_dipole_eV": 0.2}, "definitions": {"electron_barrier_eV": "The substrate's conduction edge less the Fermi level.", "hole_barrier_eV": "The Fermi level less the substrate's valence edge.", "work_of_separation_J_per_m2": "The energy to part the interface into two relaxed slabs, with the film still strained.", "shortest_distance_across_A": "The shortest distance between an atom of the substrate and one of the film.", "interface_dipole_eV": "How far joining raises the film's levels against the substrate's, from where a common vacuum level puts them.", "standard_errors": "Rough allowances for tied endings, a field in a slab, charge in r²SCAN's bands or a semimetal's gap on the k-mesh. They aren't statistical, and leave out the method's own error."}, "search": ["the learned potential PET-MAD, with D3's dispersion, relaxed 32 placings, and has a work of separation of 0.45 J/m² for this one", "Ge₂Sb₂Te₅ ends, before relaxing and in one cell of its face, in Te, Sb at 1.7 Å", "Sb ends, before relaxing and in one cell of its face, in Sb, Sb at 1.5 Å"], "other_endings": [], "bonding": "shortest distance across 3.57 Å (Sb–Te, the film's atom first); contacts within 1.17 times their covalent radii and 0.7 Å of both atoms' shortest: none", "structure": {"cell_A": [[4.243, 0.0, 0.0], [-2.122, 3.675, 0.0], [0.0, 0.0, 60.48]], "symbols": "Te Sb Te Ge Te Ge Te Sb Te Te Sb Te Ge Te Ge Te Sb Te Sb Sb Sb Sb Sb Sb Sb Sb", "substrate_atoms": 18, "positions_from_the_learned_potential_A": [[2.12, 1.23, 6.55], [0.01, 0.0, 8.25], [0.0, 2.45, 10.27], [2.12, 1.22, 11.93], [0.0, 0.0, 13.65], [0.0, 2.45, 15.37], [2.12, 1.22, 17.03], [0.0, 0.0, 19.06], [0.0, 2.45, 20.76], [2.12, 1.22, 23.87], [0.0, 0.0, 25.57], [0.0, 2.45, 27.6], [2.12, 1.22, 29.26], [0.0, 0.0, 30.98], [0.0, 2.45, 32.7], [2.12, 1.23, 34.37], [2.12, 3.67, 36.36], [-0.0, 2.45, 38.08], [4.24, 0.0, 53.93], [2.12, 1.23, 52.39], [-0.01, 2.45, 50.0], [2.12, 3.67, 48.46], [2.12, 1.22, 46.14], [-0.01, 2.44, 44.6], [4.24, 0.0, 42.25], [2.12, 1.22, 40.7]], "relaxed_positions_A": [[2.12, 1.23, 6.55], [0.01, 0.0, 8.25], [0.0, 2.45, 10.27], [2.12, 1.22, 11.93], [0.0, 0.0, 13.65], [0.0, 2.45, 15.37], [2.12, 1.22, 17.03], [0.0, 0.0, 19.06], [0.0, 2.45, 20.76], [2.12, 1.22, 23.87], [0.0, 0.0, 25.57], [0.0, 2.45, 27.6], [2.12, 1.22, 29.26], [0.0, 0.0, 30.98], [0.0, 2.45, 32.7], [2.13, 1.22, 34.36], [2.11, 3.68, 36.36], [0.01, 2.44, 38.09], [4.26, -0.01, 53.96], [2.14, 1.21, 52.42], [0.02, 2.43, 50.03], [2.14, 3.66, 48.49], [2.14, 1.21, 46.17], [0.0, 2.44, 44.61], [4.24, -0.0, 42.27], [2.11, 1.23, 40.71]], "largest_force_eV_per_A": 0.025}, "notes_on_the_results": {"warnings": ["The Fermi level has reached r²SCAN's own conduction band, whose carriers hold it back, so the barriers are less sure. The edges are read just behind the relaxed atoms.", "A negative barrier's size isn't reliable, since the edges were corrected after the charge had settled, and the k-mesh misses the band's extremum. It means that there is little or no barrier, and that the other is about the gap.", "Sb has few states at its Fermi level, which its faces, strain or doping can therefore move, and it's calculated without spin–orbit coupling."]}, "run_times": ["structure search with the learned potential PET-MAD and D3 (26 atoms): 59 s on 16 vCPUs (AMD EPYC).", "r²SCAN+rVV10 potentials and edges of a bulk crystal in our DFT code (9 atoms): 9 s on 16 vCPUs (AMD EPYC).", "HSE06 band edges of a bulk crystal in our DFT code (9 atoms): 17 s on 16 vCPUs (AMD EPYC).", "r²SCAN+rVV10 relaxation of a slab in our DFT code, 3 runs (8 to 26 atoms): 22 to 34 s each on 16 vCPUs (Intel Xeon).", "r²SCAN+rVV10 single point of a slab in our DFT code, 3 runs (8 to 26 atoms): 32 to 174 s each on 16 vCPUs (Intel Xeon)."]}